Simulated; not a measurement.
{"series": "On bare CuO(111), MCl₃ converts the oxide: one Cu atom leaves with Cl ligands, and the rest of the reagent stays", "what_changes": "the central atom M", "about": "These values are gathered from the members' own records, and the series may have further members that aren't given here. A pair of members is compared in the methods that have both. The methods disagree on it if two put it in opposite orders, each by more than any stated margin, and it's otherwise too close to tell if one is within that margin. Signs are counted likewise. A percentage is null where the mean size is within the margin. Agreement between methods doesn't show that they're right.", "quantities": [{"quantity": "the energy of the conversion, in eV", "methods_and_checks": ["A model of a step in thermal atomic layer etching. Materials and reagents are varied systematically, so this pair needn't be a known or workable etch. Each value is the energy of its equation's right side less the left, so a large positive one is a very unfavourable step. What isn't in square brackets is a gas. Each gas is the one written molecule, though some would condense or form dimers, as those of Al and Ga do strongly. A conversion counts from the free reagent and the bare surface, so it includes the binding of all that stays. The merely adsorbed reagent may lie far lower, so a negative value doesn't show that the oxide is etched. Plane-wave PAW DFT, with no zero-point terms. Learned potentials proposed the structures, r²SCAN+rVV10 converged them, and any other method is a single point on those. RPBE has no dispersion term, so can put a state that dispersion binds, as it does a large adsorbed molecule, far too high. This sort of step hasn't been checked against measurements on surfaces. With two or more ligands on the atom, one search alone can miss a far lower form. "], "members": [{"member": "Al", "note": "[surface] + AlCl₃ → [converted surface, 1 Cl] + CuCl₂. RPBE and rev-vdW-DF2 are less sure here. Its own record lists a doubt.", "r²SCAN+rVV10": -0.89, "HSE06-D3(BJ)": -1.39, "rev-vdW-DF2": -0.39, "RPBE": -0.29}, {"member": "B", "note": "[surface] + BCl₃ → [converted surface, 1 Cl] + CuCl₂. RPBE and rev-vdW-DF2 are less sure here. Its own record lists a doubt.", "r²SCAN+rVV10": -1.41, "HSE06-D3(BJ)": -1.66, "rev-vdW-DF2": -1.04, "RPBE": -1.31}], "agreement": {"margin": 0.03, "all methods but RPBE": {"on_each_member's_sign": {"agree": 2, "disagree": 0}, "on_each_pair's_order": {"agree": 1, "disagree": 0}}, "all methods": {"on_each_member's_sign": {"agree": 2, "disagree": 0}, "on_each_pair's_order": {"agree": 1, "disagree": 0}}, "HSE06-D3(BJ) against r²SCAN+rVV10": {"on_each_member's_sign": {"agree": 2, "disagree": 0}, "on_each_pair's_order": {"agree": 1, "disagree": 0}, "mean_difference": -0.375, "mean_absolute_difference_as_percent_of_the_mean_size": 32.6, "mean_absolute_difference_in_changes_between_members_as_percent_of_their_mean_size": 48.1}, "rev-vdW-DF2 against r²SCAN+rVV10": {"on_each_member's_sign": {"agree": 2, "disagree": 0}, "on_each_pair's_order": {"agree": 1, "disagree": 0}, "mean_difference": 0.435, "mean_absolute_difference_as_percent_of_the_mean_size": 37.8, "mean_absolute_difference_in_changes_between_members_as_percent_of_their_mean_size": 25.0}, "RPBE against r²SCAN+rVV10": {"on_each_member's_sign": {"agree": 2, "disagree": 0}, "on_each_pair's_order": {"agree": 1, "disagree": 0}, "mean_difference": 0.35, "mean_absolute_difference_as_percent_of_the_mean_size": 30.4, "mean_absolute_difference_in_changes_between_members_as_percent_of_their_mean_size": 96.2}}}]}